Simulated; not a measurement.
{"property": "how strain changes a point defect's energies", "host": "germanium", "formula": "Ge", "defect": "N on a site of Ge paired with S on a site of Ge", "symbol": "N_Ge–S_Ge", "method": "Plane-wave PAW DFT, in a supercell of 256 sites with one k-point away from Γ, Gaussian smearing of 0.01 eV and no symmetry, at 0 K and without vibrations, dispersion or spin–orbit coupling. Each charge starts from its own lowest site, structure and spin, which a search of many sites, rebonded shapes and random moves had found in r²SCAN and HSE06, without strain and with an older build. HSE06 relaxed the atoms to 0.005 eV/Å without strain, and to 0.01 at each strain of the series. DD-r²SCAN and r²SCAN each moved the atoms again, without strain. Each method has its own lattice and elastic constants, and its cutoff's middle is 510 eV in HSE06, 570 eV in DD-r²SCAN and 570 eV in r²SCAN. DD-r²SCAN is a dielectric-dependent global hybrid on r²SCAN, whose 5.8% of exact exchange is the inverse of r²SCAN's optical permittivity. Each relaxed cell was searched for lower electronic states. A strained one starts from the unstrained structure and magnetic order, so another form may come lower under strain. Dipoles come from the stress less the perfect supercell's, averaged over the defect's own symmetry. Charged formation energies have Kumagai and Oba's correction, with r²SCAN's static permittivity and its slope in the strain. Their dipoles take the band edge's own slope, in place of the program's estimated offset.", "known_error": "Against measurements, and as a share of their mean size, HSE06 missed the volumes of 12 dopants in Si, Ge, GaAs and diamond by 20% on average, the pressure shifts of 16 levels in Si, Ge, GaAs and InP by 19%, and the traceless dipoles of 6 defects in Si and diamond by 26%, with every clear sign right. Most of those levels' shifts are largely the band's own. No other host was checked, and so no oxide or nitride.", "definitions": "Strain and stress are positive in tension. The conventional cell's a lies along x and its b in the plane of x and y, and tensors are listed as xx, yy, zz, yz, xz and xy. The elastic dipole is minus the formation energy's slope in the strain, with the atoms' chemical potentials fixed. The relaxation volume is that energy's slope in the pressure, where 1 Å³ is 6.24 meV/GPa. It's the crystal's change of volume at a fixed number of sites. An atom's listed neighbours are only its nearest, and may leave out bonds that are over about a tenth longer. A charged defect's values depend on where its electrons go, and have the Fermi level tied to the valence band's top unless they name the conduction band. Where a strain splits either edge, dipoles and slopes take its mean, while the series takes the highest valence state and the lowest conduction one. Germanium's gap and conduction edge are taken at L, as in the real crystal, though a method can put Γ lower. Under biaxial strain the crystal is a film on the named plane with a free face, and under uniaxial stress a bar along the named direction with free sides, both by linear elasticity. Slopes are for the printed orientation under each equivalent plane or direction. The series takes at each sign the one that lowers the energy most, as if the defect could turn.", "notes": ["In this host relaxation volumes, and the slopes that follow from them, depend on the supercell's size. In r²SCAN a larger supercell changed 9 of 13 tested states' relaxation volumes in this host by 12 to 36%."], "host_crystal": {"space_group": "Fd-3m", "a_b_c_Å": {"HSE06": [5.686, 5.686, 5.686], "DD-r²SCAN": [5.667, 5.667, 5.667], "r²SCAN": [5.676, 5.676, 5.676]}, "volume_per_atom_Å3": {"HSE06": 22.98, "DD-r²SCAN": 22.75, "r²SCAN": 22.86}, "bulk_modulus_GPa": {"HSE06": 72, "DD-r²SCAN": 74, "r²SCAN": 72}, "elastic_constants_in_HSE06_GPa": {"C11": 128, "C12": 44, "C44": 68}, "band_gap_eV": {"HSE06": 0.74, "DD-r²SCAN": 0.67, "r²SCAN": 0.43}, "gap_under_pressure_meV_per_GPa": {"HSE06": 51.2, "DD-r²SCAN": 48.4, "r²SCAN": 46.5}, "dipole_to_add_per_unit_charge_for_the_conduction_band_in_HSE06_eV": [3.7, 3.7, 3.7, 0.0, 0.0, 0.0]}, "states": [{"charge": 1, "net_spin_μB": 0, "structure_in_HSE06": {"point_group_within_0.04_Å": "3m", "in_words": "One S has 3 Ge at 2.40 Å, and lies 0.24 Å from a site of Ge, which in the perfect crystal has 4 neighbours at a mean 2.46 Å. One N has 3 Ge at 1.94 Å, and lies 0.65 Å from a site of Ge, which in the perfect crystal has 4 neighbours at a mean 2.46 Å. The host's other largest moves are Ge by 0.41 Å, Ge by 0.41 Å and Ge by 0.41 Å.", "nearest_atoms_Å": ["S -0.97 0.97 -0.97", "N 0.97 -0.97 0.97", "Ge 1.89 -1.89 -0.46", "Ge -0.46 -1.89 1.89", "Ge 1.89 0.46 1.89", "Ge -2.31 2.31 0.51", "Ge -2.31 -0.51 -2.31", "Ge 0.51 2.31 -2.31"]}, "Bader_charges_and_volumes_in_HSE06": "S -0.82 e and 28.3 Å³; N -1.52 e and 16.9 Å³", "elastic_dipole_eV": {"HSE06": [-8.8, -8.8, -8.8, -7.8, 7.8, -7.8], "DD-r²SCAN": [-8.4, -8.4, -8.4, -7.6, 7.6, -7.6], "r²SCAN": [-8.0, -8.0, -8.0, -7.4, 7.4, -7.4]}, "relaxation_volume_Å3": {"HSE06": -19.5, "DD-r²SCAN": -18.3, "r²SCAN": -17.9}, "relaxation_volume_with_the_Fermi_level_at_the_conduction_band_Å3": {"HSE06": -11.3, "DD-r²SCAN": -10.5, "r²SCAN": -10.5}, "slopes_of_the_formation_energy": {"meV_per_%_of_biaxial_strain": {"(0 0 1), (0 1 0), (1 0 0)": {"HSE06": 115, "DD-r²SCAN": 110, "r²SCAN": 104}}, "meV_per_%_of_strain_under_uniaxial_stress": {"[1 1 0], [1 0 -1], [0 1 1]": {"HSE06": 136, "DD-r²SCAN": 132, "r²SCAN": 127}, "[1 -1 0], [1 0 1], [0 1 -1]": {"HSE06": -24, "DD-r²SCAN": -24, "r²SCAN": -24}}}}], "agreement_of_the_methods": "Each of the defect's volumes and slopes has 3 methods. Of the 5 that aren't close to zero, they agree on every sign, and their range is a median 8% of the largest size.", "series_in_HSE06": {"hydrostatic_pressure": {"volume_change_%": [-1.5, 0.0, 1.5], "pressure_GPa": [1.12, 0.0, -1.04], "band_gap_eV": [0.796, 0.74, 0.686], "charge_+1": {"change_in_formation_energy_meV": [-136, 0, 127], "the_same_at_the_conduction_band_meV": [-80, 0, 73], "mean_distance_from_S_to_its_3_nearest_Ge_Å": [2.393, 2.403, 2.413], "mean_distance_from_N_to_its_3_nearest_Ge_Å": [1.93, 1.936, 1.943]}}, "biaxial_strain_on_(0 0 1)_unless_another_is_named": {"strain_%": [-2.0, -1.0, 0.0, 1.0, 2.0], "stress_GPa": [-3.05, -1.47, 0.0, 1.36, 2.62], "volume_change_per_unit_strain": 1.3, "band_gap_eV": [0.714, 0.735, 0.74, 0.598, 0.45], "rise_of_the_valence_top_beyond_its_mean_slope_meV": [102, 49, 0, 90, 178], "what_spin–orbit_coupling_would_add_to_that_rise_meV": [1, 1, 0, -35, -53], "charge_+1": {"change_in_formation_energy_meV": [-168, -76, 0, 195, 370], "the_same_at_the_conduction_band_meV": [-195, -81, 0, 53, 80], "mean_distance_from_S_to_its_3_nearest_Ge_Å": [2.385, 2.394, 2.403, 2.412, 2.421], "mean_distance_from_N_to_its_3_nearest_Ge_Å": [1.925, 1.931, 1.936, 1.942, 1.947]}}, "uniaxial_stress_along_[1 1 0]_unless_another_is_named": {"strain_%": [-1.0, 0.0, 1.0], "stress_GPa": [-1.42, 0.0, 1.35], "volume_change_per_unit_strain": 0.64, "band_gap_eV": [0.639, 0.74, 0.615], "rise_of_the_valence_top_beyond_its_mean_slope_meV": [68, 0, 43], "what_spin–orbit_coupling_would_add_to_that_rise_meV": [-26, 0, -11], "charge_+1": {"direction": ["[1 1 0]", null, "[1 -1 0]"], "change_in_formation_energy_meV": [-72, 0, 16], "the_same_at_the_conduction_band_meV": [-173, 0, -110], "mean_distance_from_S_to_its_3_nearest_Ge_Å": [2.396, 2.403, 2.405], "mean_distance_from_N_to_its_3_nearest_Ge_Å": [1.932, 1.936, 1.937]}}}, "run_times": ["HSE06 relaxation and search for lower states of the perfect supercell, in the DFT code (256 atoms): 115 s on one H200.", "HSE06 relaxation and search for lower states, in the DFT code (256 atoms): 133 s on one H100.", "HSE06 relaxations and searches for lower states under strain of the perfect supercell, in the DFT code (256 atoms): 223 s on one H100.", "HSE06 relaxations and searches for lower states under strain of the perfect supercell, in the DFT code, 3 runs (256 atoms): 217 to 415 s each on one H200.", "HSE06 relaxations and searches for lower states under strain, in the DFT code (256 atoms): 1,028 s on one H100.", "DD-r²SCAN relaxation and search for lower states of the perfect supercell, in the DFT code (256 atoms): 132 s on one H200.", "DD-r²SCAN relaxation and search for lower states, in the DFT code (256 atoms): 156 s on one H100.", "r²SCAN relaxation and search for lower states of the perfect supercell, in the DFT code (256 atoms): 295 s on 32 vCPUs (AMD EPYC).", "r²SCAN relaxation and search for lower states, in the DFT code (256 atoms): 836 s on 32 vCPUs (AMD EPYC 9755)."]}